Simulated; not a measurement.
{"material": "amorphous Si₆₅Mg₃₅ oxide", "family": "silicate, aluminate and oxynitride glasses", "design": {"Al": 0, "Mg": 35, "Sr": 0, "La": 0, "Y": 0, "Sc": 0, "Ta": 0, "Ti": 0, "nitrogen": 0}, "nominal_atomic_percent": {"Si": 24.53, "Mg": 13.21, "O": 62.26}, "method": "One small cell of this glass, which a learned potential quenched from the melt. r²SCAN in the DFT code relaxed the atoms without spin, in a cell whose volume the potential had set, and HSE06 was run on the result. A gap lies between a cell's highest filled and lowest empty levels at Γ, so tail and defect states count. The formation energy is from the elements' crystals and O₂ and N₂ molecules, with no correction. The quench is many orders of magnitude faster than any real melt's, and the glass has no hydrogen or pores, so a deposited film may be denser or lighter. This composition may crystallise or unmix when it is really melted.", "check_against_measurements": "None of these values has been checked against measurements.", "atoms_in_the_cell": {"Mg": 10, "O": 50, "Si": 20}, "shows_crystalline_order": false, "formation_energy_ev_per_atom": -2.9, "r2scan_gap_ev": 4.392, "hse06_gap_ev": 5.517, "relaxation": {"converged": true, "steps": 5, "energy_change_ev": -0.098, "largest_force_left_ev_per_angstrom": 0.021}, "structure_from_the_learned_potential": {"cubic_cell_side_angstrom": 10.294, "positions_angstrom": {"Mg": [[10.173, 2.208, 7.88], [6.004, 7.53, 6.167], [6.678, 0.608, 1.008], [4.509, 2.268, 3.045], [2.914, 4.984, 1.575], [7.507, 8.243, 9.41], [1.007, 2.146, 1.96], [2.875, 7.358, 3.225], [6.063, 5.893, 1.791], [5.496, 4.582, 5.118]], "O": [[1.624, 8.173, 9.733], [0.024, 6.047, 10.234], [7.439, 5.908, 5.563], [9.153, 4.328, 4.207], [9.741, 6.363, 6.62], [4.692, 6.09, 6.204], [8.616, 6.809, 3.362], [3.013, 4.791, 7.754], [9.658, 3.646, 9.344], [2.067, 6.692, 6.273], [7.997, 2.094, 8.362], [7.756, 0.919, 4.584], [0.581, 7.55, 4.408], [7.934, 4.782, 7.873], [4.346, 3.096, 9.303], [0.432, 0.43, 8.548], [9.329, 9.46, 3.686], [1.308, 3.575, 4.771], [3.443, 9.157, 3.763], [5.944, 8.687, 4.736], [6.257, 0.709, 6.813], [9.418, 8.438, 9.296], [6.897, 3.748, 10.069], [4.201, 8.706, 0.136], [5.572, 9.605, 2.194], [9.682, 2.598, 6.172], [7.308, 7.324, 7.644], [1.981, 4.283, 10.056], [0.468, 8.721, 6.87], [0.168, 3.844, 1.564], [4.645, 7.139, 2.294], [4.022, 3.41, 4.64], [2.014, 2.314, 8.377], [2.079, 6.725, 1.462], [2.967, 10.077, 8.677], [8.309, 0.873, 1.91], [8.577, 10.062, 7.405], [6.817, 10.214, 9.397], [3.672, 7.44, 8.194], [5.21, 0.868, 4.287], [10.256, 8.075, 1.732], [6.446, 2.993, 5.51], [10.046, 1.804, 3.625], [1.756, 1.144, 0.488], [6.532, 7.543, 0.658], [2.695, 3.043, 2.554], [6.668, 5.01, 3.365], [4.782, 4.668, 1.012], [2.802, 5.446, 3.561], [5.44, 2.114, 1.281]], "Si": [[4.98, 9.542, 3.826], [10.059, 3.079, 4.741], [2.657, 3.922, 3.989], [7.327, 0.609, 8.024], [8.031, 5.453, 4.067], [8.188, 6.122, 7.027], [5.357, 3.371, 0.276], [5.204, 8.249, 1.294], [8.033, 3.609, 8.943], [1.879, 0.852, 9.243], [0.626, 7.344, 6.047], [9.749, 7.978, 3.265], [3.125, 8.552, 9.256], [3.373, 6.243, 7.095], [9.88, 9.356, 8.096], [6.436, 1.439, 5.335], [2.891, 3.629, 8.838], [0.86, 7.305, 0.607], [8.801, 0.679, 3.4], [0.337, 4.473, 0.143]]}}, "structure_relaxed_by_dft": {"cubic_cell_side_angstrom": 10.294, "positions_angstrom": {"Mg": [[10.186, 2.188, 7.851], [6.026, 7.506, 6.098], [6.694, 0.607, 0.999], [4.454, 2.236, 3.035], [2.923, 4.972, 1.593], [7.484, 8.245, 9.394], [0.999, 2.162, 1.949], [2.903, 7.371, 3.213], [6.075, 5.889, 1.793], [5.489, 4.554, 5.13]], "O": [[1.598, 8.216, 9.782], [0.027, 6.044, 10.241], [7.411, 5.889, 5.564], [9.155, 4.331, 4.195], [9.718, 6.361, 6.613], [4.674, 6.103, 6.206], [8.592, 6.827, 3.385], [3.042, 4.776, 7.766], [9.655, 3.639, 9.333], [2.043, 6.653, 6.29], [7.992, 2.101, 8.34], [7.785, 0.963, 4.594], [0.58, 7.54, 4.416], [7.912, 4.81, 7.899], [4.321, 3.071, 9.338], [0.433, 0.422, 8.571], [9.342, 9.468, 3.706], [1.31, 3.597, 4.778], [3.465, 9.187, 3.722], [5.973, 8.69, 4.701], [6.262, 0.691, 6.795], [9.373, 8.443, 9.258], [6.884, 3.734, 10.057], [4.184, 8.681, 0.162], [5.608, 9.604, 2.169], [9.659, 2.643, 6.175], [7.295, 7.339, 7.616], [1.96, 4.26, 10.055], [0.48, 8.708, 6.886], [0.14, 3.846, 1.557], [4.682, 7.138, 2.324], [4.022, 3.395, 4.626], [2.01, 2.302, 8.353], [2.101, 6.704, 1.453], [2.975, 10.072, 8.691], [8.322, 0.858, 1.911], [8.609, 10.102, 7.375], [6.843, 10.218, 9.37], [3.62, 7.434, 8.218], [5.243, 0.88, 4.265], [10.262, 8.053, 1.758], [6.464, 3.002, 5.57], [10.065, 1.813, 3.624], [1.76, 1.162, 0.478], [6.535, 7.538, 0.644], [2.676, 3.073, 2.55], [6.667, 4.999, 3.366], [4.787, 4.668, 1.019], [2.824, 5.461, 3.577], [5.445, 2.109, 1.291]], "Si": [[5.007, 9.554, 3.81], [10.068, 3.091, 4.741], [2.661, 3.939, 3.99], [7.34, 0.609, 7.991], [8.031, 5.45, 4.064], [8.169, 6.128, 7.017], [5.349, 3.363, 0.291], [5.222, 8.237, 1.308], [8.029, 3.604, 8.93], [1.888, 0.848, 9.246], [0.614, 7.334, 6.049], [9.742, 7.981, 3.287], [3.1, 8.555, 9.286], [3.362, 6.239, 7.118], [9.88, 9.36, 8.088], [6.443, 1.459, 5.337], [2.878, 3.613, 8.85], [0.869, 7.291, 0.63], [8.812, 0.688, 3.4], [0.322, 4.466, 0.143]]}}, "run_times": ["a learned potential's quench at 7 K/ps in LAMMPS, 4 melts to a run, 4 runs (400 atoms): 3,318 to 5,783 s each on 4 vCPUs (AMD EPYC, Intel Xeon).", "a learned potential's quench of 6 small cells in LAMMPS (82 atoms): 299 s on 4 vCPUs (AMD EPYC).", "r²SCAN relaxation, 6 runs (80 to 82 atoms): 14 to 59 s each on 16 vCPUs (AMD EPYC, Intel Xeon).", "r²SCAN single point, 6 runs (80 to 82 atoms): 4 to 10 s each on 16 vCPUs (AMD EPYC).", "HSE06 single point, 6 runs (80 to 82 atoms): 12 to 22 s each on 16 vCPUs (AMD EPYC)."]}